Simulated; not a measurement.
{"material": "P3₂21 SiO₂(10-10) on R-3m KSmS₂(10-14)", "family": "junctions of semiconductors and insulators", "design": {"substrate": "KSmS2", "film": "SiO2", "fit": 1}, "method": "One abrupt interface between two stoichiometric slabs in vacuum, at 0 K, with the film strained to the substrate. Indices are on the axes of each space group's standard setting. Each crystal was relaxed beforehand in r²SCAN+rVV10 in VASP. The learned potential PET-MAD ranked its faces and endings, and with D3 chose the arrangement, and but for magnetic metals and some other magnets set the film's thinning and inner displacements and each slab's far face, which DFT holds as they are. r²SCAN+rVV10 in our DFT code (PAW, 480 eV, dipole correction) relaxed up to 6 Å on each side of the interface, and the same atoms of each slab alone, for up to three pairs of endings. The values are those of the pair with the highest work of separation less the cost of its two cuts, which is the potential's less what the bare slabs gain in DFT. That pair's bare film is then compared, by its shape, with a table, made once beforehand, of the substrates that this library's calculations relaxed for the same cut of its face. Here the most like of them lies clearly above the lowest in a cell that tiles this one, of those with no more paired anions. So the film is also started from that lowest slab, strained to fit, and relaxed and run in the same way as the search's. It ends 1.32 J/m² lower, so the work of separation, the film's bare levels and the dipole are that film's. The field that carries the film's band edges to the interface in the joined cell is still fitted with the search's own film. Band edges are those of the unstrained bulk crystals in HSE06, plus any spin–orbit shift, lined up by the atoms' potentials in each slab's middle, and followed to the interface along any field there. The spin–orbit shifts of KSmS₂ are from r²SCAN in VASP.", "check_against_measurements": {"summary": "The valence offsets were compared with published measurements on 103 pairs, whatever face was measured, and the conduction offsets on 40, many of them derived from measured gaps. They were 0.91 and 0.93 eV off (root mean square). Half of the valence offsets were within 0.38 eV, but 19 missed by over 1 eV, and the worst by 3.9 eV. Sorted afterwards, those with a face that is said to be made neutral by a partly filled plane, or with a warning of a field, did no better than predicting no change, and those with a gap of over 6 eV were about 1.2 eV off. The work and the dipole are unchecked. About a fifth of the library was added after this comparison: most of its magnets, ordered alloys and semimetals, every crystal of over 24 atoms, and those with Pr, Nd or a noble gas.", "properties": {"valence offset": {"bar": "missed, with a mean error in a change of 0.92 eV, against a bar of 0.35 and 1.76 for predicting no change", "least_change_taken_as_resolved": "0.95 eV"}, "conduction offset": {"bar": "missed, with a mean error in a change of 0.70 eV, against a bar of 0.35 and 1.42 for predicting no change", "least_change_taken_as_resolved": "0.95 eV"}}}, "known_limit": "Where our DFT code holds a lanthanide's 4f shell in the core, it uses pslibrary's PAW files with an added f projector. That projector was set by agreement with VASP, so a repeat in VASP isn't wholly independent. Our DFT code often warns that a k-mesh, which is shifted off Γ, lacks the crystal's symmetry. For 107 bulk crystals with that warning, the HSE06 gaps were within 0.1 eV of VASP's. Its effect on the slabs is untested.", "warnings": ["The 4f electrons of Sm are held in the core, as for a trivalent atom, by pslibrary's PAW files with an added f projector that was set by agreement with VASP.", "Nothing tests how far the two crystals would react in time, or whether this interface could be grown. Other faces, endings or oxygen contents can give very different values."], "caution": "Some of these results are doubtful; see the notes after them.", "substrate": {"formula": "KSmS2", "space_group": "R-3m", "lattice_lengths_A": [4.114, 4.114, 21.859], "face": "(10-14)", "cells_in_the_ending": 1, "outer_planes_before_relaxing": "KSmS, S at 0.3 Å, KSmS at 3.1 Å", "on_the_relaxed_bare_face": "each element's outermost atom lies at a depth of 0.0 Å for S, 0.0 Å for K and 0.3 Å for Sm", "hse06_gap_eV": 3.09, "r2scan_rvv10_gap_without_spin_orbit_coupling_eV": 2.55, "spin_orbit_coupling_included": true, "bare_ionisation_energy_eV": 5.38, "bare_electron_affinity_eV": 2.28}, "film": {"formula": "SiO2", "space_group": "P3_221", "lattice_lengths_A": [4.874, 4.874, 5.383], "face": "(10-10)", "cells_in_the_ending": 1, "outer_planes_before_relaxing": "O, Si at 0.6 Å, O at 1.1 Å, O at 1.7 Å", "on_the_relaxed_bare_face": "each element's outermost atom lies at a depth of 0.0 Å for O and 0.8 Å for Si", "note": "The lattice lengths are the unstrained crystal's, and the bare levels the strained film's.", "hse06_gap_eV": 7.86, "r2scan_rvv10_gap_without_spin_orbit_coupling_eV": 6.59, "spin_orbit_coupling_included": false, "bare_ionisation_energy_eV": 9.32, "bare_electron_affinity_eV": 1.46}, "fit": "4 cells of SiO₂(10-10) on 3 of KSmS₂(10-14), with [1-210] along [3-2-1-1], in 107.4 Å² and 264 atoms; the film is strained by +4.5% and −2.1% in the plane and −0.7% along its normal", "values": {"valence_offset_eV": null, "conduction_offset_eV": null, "work_of_separation_J_per_m2": null, "shortest_distance_across_A": 2.13, "interface_dipole_eV": null, "alignment": null}, "standard_errors": {}, "definitions": {"valence_offset_eV": "The film's valence edge less the substrate's.", "conduction_offset_eV": "The film's conduction edge less the substrate's.", "work_of_separation_J_per_m2": "The energy to part the interface into two relaxed slabs, with the film still strained.", "shortest_distance_across_A": "The shortest distance between an atom of the substrate and one of the film.", "interface_dipole_eV": "How far joining raises the film's levels against the substrate's, from where a common vacuum level puts them."}, "search": ["KSmS₂ ends, before relaxing and in one cell of its face, in KSmS, S at 0.3 Å, KSmS at 3.1 Å", "SiO₂ ends, before relaxing and in one cell of its face, in O, Si at 0.6 Å, O at 1.1 Å, O at 1.7 Å", "SiO₂ is chiral, and the search may have laid it in either hand", "the potential has no spin, and was given Y in place of Sm"], "other_endings": ["with SiO₂ ending in O, SiO at 0.7 Å, SiO at 1.2 Å, O at 1.9 Å, the search's own cells rank 0.22 J/m² behind in the same DFT, and that pair was taken no further"], "bonding": "shortest distance across 2.13 Å (Si–S, the film's atom first); contacts within 1.17 times their covalent radii and 0.7 Å of both atoms' shortest: Si–S 2.8 per nm² at 2.13–2.28 Å, O–Sm 3.7 per nm² at 2.24–2.82 Å, O–K 2.8 per nm² at 2.43–2.83 Å", "structure": {"cell_A": [[4.114, 8.698, 0.0], [-8.229, 8.698, 0.0], [0.0, 0.0, 53.76]], "symbols": "S K Sm S S K Sm S S K Sm S S K Sm S S K Sm S S K Sm S S K Sm S S K Sm S S K Sm S S K Sm S S K Sm S S K Sm S S K Sm S S K Sm S S K Sm S S K Sm S S K Sm S S K Sm S S K Sm S S K Sm S S K Sm S O O Si Si O O O Si O O O Si Si O O O Si O O O Si Si O O O Si O O O Si Si O O O Si O O O Si Si O O O Si O O O Si Si O O O Si O O O Si Si O O O Si O O O Si Si O O O Si O O O Si Si O O O Si O O O Si Si O O O Si O O O Si Si O O O Si O O O Si Si O O O Si O O O Si Si O O O Si O O O Si Si O O O Si O O O Si Si O O O Si O O O Si Si O O O Si O O O Si Si O O O Si O O O Si Si O O O Si O O O Si Si O O O Si O O O Si Si O O O Si O", "substrate_atoms": 84, "positions_from_the_learned_potential_A": [[-6.17, 8.33, 6.66], [-4.11, 14.49, 6.68], [-4.11, 10.06, 7.03], [-2.06, 11.97, 7.01], [-0.0, 10.18, 9.66], [-6.17, 7.68, 9.74], [-2.06, 12.09, 9.75], [-4.12, 13.94, 9.93], [-2.06, 12.04, 12.51], [-4.11, 9.61, 12.68], [-4.11, 13.96, 12.68], [-6.17, 7.18, 12.84], [-4.11, 5.29, 15.5], [-2.06, 11.56, 15.66], [-6.17, 7.21, 15.66], [-4.11, 9.13, 15.83], [-6.17, 7.24, 18.48], [-4.11, 13.5, 18.65], [-4.11, 9.16, 18.65], [-2.06, 11.08, 18.81], [0.03, 9.13, 21.34], [-6.14, 6.76, 21.77], [-2.07, 10.98, 21.55], [-4.09, 12.89, 21.75], [-1.87, 10.86, 24.26], [-4.49, 8.81, 25.85], [-0.1, 12.9, 24.37], [-2.09, 14.56, 24.81], [2.06, 8.33, 6.66], [0.0, 5.79, 6.68], [0.0, 1.36, 7.03], [-6.17, 11.97, 7.01], [-4.11, 10.18, 9.66], [2.06, 7.68, 9.74], [-6.17, 12.09, 9.75], [-0.0, 5.24, 9.93], [-6.17, 12.04, 12.51], [0.0, 0.91, 12.68], [0.0, 5.26, 12.68], [2.06, 7.18, 12.84], [-4.11, 13.99, 15.5], [-6.17, 11.56, 15.66], [2.06, 7.21, 15.66], [0.0, 0.43, 15.83], [2.06, 7.24, 18.48], [0.0, 4.81, 18.65], [0.0, 0.46, 18.65], [-6.17, 11.08, 18.81], [-4.08, 9.15, 21.32], [2.06, 6.61, 21.52], [-6.2, 11.06, 21.57], [-0.0, 4.2, 21.91], [-6.08, 10.78, 24.12], [3.76, 8.19, 24.69], [-3.96, 12.52, 24.51], [2.25, 5.4, 25.74], [-2.06, 8.33, 6.66], [-4.11, 5.79, 6.68], [0.0, 10.06, 7.03], [-2.06, 3.27, 7.01], [-0.0, 1.49, 9.66], [-2.06, 7.68, 9.74], [-2.06, 3.39, 9.75], [-4.12, 5.24, 9.93], [-2.06, 3.34, 12.51], [0.0, 9.61, 12.68], [-4.11, 5.26, 12.68], [-2.06, 7.18, 12.84], [-0.0, 5.29, 15.5], [-2.06, 2.86, 15.66], [-2.06, 7.21, 15.66], [0.0, 9.13, 15.83], [-2.06, 7.24, 18.48], [-4.11, 4.81, 18.65], [0.0, 9.16, 18.65], [-2.06, 2.38, 18.81], [-0.04, 0.42, 21.36], [-2.07, 6.7, 21.67], [-1.98, 2.37, 21.63], [0.02, 12.94, 21.74], [1.88, 10.93, 24.32], [-0.11, 8.35, 24.38], [0.0, 3.35, 25.29], [-2.08, 5.99, 25.14], [-3.38, 4.55, 47.1], [0.55, 4.91, 46.72], [0.28, 6.25, 45.96], [0.96, 3.33, 46.21], [1.45, 7.25, 45.77], [-1.02, 6.55, 45.12], [-3.54, 5.8, 44.71], [-2.11, 6.01, 44.02], [-1.39, 4.7, 43.4], [-2.34, 7.1, 42.86], [1.04, 6.77, 42.24], [-0.99, 4.01, 42.0], [1.74, 5.4, 41.74], [0.51, 4.37, 41.49], [-2.14, 4.45, 40.95], [-2.54, 7.78, 40.39], [-3.13, 3.83, 39.83], [-0.3, 6.89, 39.22], [-3.38, 4.91, 38.66], [0.01, 4.59, 38.04], [0.04, 6.18, 37.81], [0.71, 3.23, 37.54], [1.54, 6.54, 37.3], [-1.12, 6.62, 36.76], [-3.57, 5.6, 36.2], [-2.1, 6.0, 35.63], [-1.33, 4.71, 35.03], [-2.35, 7.09, 34.47], [1.03, 6.77, 33.85], [-0.99, 4.01, 33.62], [1.74, 5.4, 33.35], [0.51, 4.37, 33.1], [-2.14, 4.45, 32.57], [-2.56, 7.8, 31.99], [-3.15, 3.94, 31.43], [-0.42, 7.0, 30.68], [-3.52, 5.06, 30.33], [0.0, 4.59, 29.73], [-0.02, 6.18, 29.35], [0.79, 3.31, 29.21], [1.5, 6.58, 28.95], [-1.09, 6.44, 28.17], [-3.45, 5.34, 27.75], [-1.89, 5.38, 27.16], [-1.08, 4.01, 27.12], [-1.32, 8.9, 47.1], [2.6, 9.26, 46.72], [-1.78, 1.9, 45.96], [3.01, 7.68, 46.21], [-0.61, 2.9, 45.77], [1.04, 10.9, 45.12], [-1.48, 10.15, 44.71], [-0.05, 10.35, 44.02], [0.67, 9.05, 43.4], [-0.28, 11.45, 42.86], [-1.02, 2.42, 42.24], [1.06, 8.36, 42.0], [-0.32, 1.05, 41.74], [2.57, 8.72, 41.49], [-0.09, 8.8, 40.95], [-0.48, 12.13, 40.39], [-1.07, 8.18, 39.83], [-2.36, 2.54, 39.22], [-1.32, 9.26, 38.66], [2.06, 8.94, 38.04], [2.1, 10.53, 37.81], [2.76, 7.58, 37.54], [-0.52, 2.19, 37.3], [0.94, 10.97, 36.76], [-1.51, 9.95, 36.2], [-0.04, 10.35, 35.63], [0.73, 9.06, 35.03], [-0.29, 11.44, 34.47], [-1.02, 2.42, 33.85], [1.07, 8.36, 33.62], [-0.32, 1.05, 33.35], [2.57, 8.72, 33.1], [-0.09, 8.8, 32.57], [-0.44, 12.1, 32.0], [-1.11, 8.25, 31.44], [-2.27, 2.78, 30.69], [-1.43, 9.39, 30.3], [1.98, 8.97, 29.91], [2.14, 10.52, 29.48], [2.68, 7.62, 29.3], [-0.32, 1.97, 28.96], [1.04, 10.8, 28.31], [-1.47, 10.06, 27.84], [0.06, 9.74, 27.58], [0.6, 8.58, 26.79], [-6.47, 11.08, 47.1], [-2.54, 11.43, 46.72], [-2.81, 12.77, 45.96], [-2.13, 9.85, 46.21], [-1.64, 13.77, 45.77], [-4.1, 13.07, 45.12], [1.6, 3.63, 44.71], [-5.2, 12.53, 44.02], [-4.47, 11.23, 43.4], [-5.42, 13.62, 42.86], [-2.05, 13.29, 42.24], [-4.08, 10.53, 42.0], [-1.35, 11.92, 41.74], [-2.57, 10.89, 41.49], [-5.23, 10.97, 40.95], [2.6, 5.6, 40.39], [-6.21, 10.35, 39.83], [-3.39, 13.41, 39.22], [-6.47, 11.44, 38.66], [-3.08, 11.12, 38.04], [-3.04, 12.71, 37.81], [-2.38, 9.75, 37.54], [-1.55, 13.07, 37.3], [-4.2, 13.15, 36.76], [1.58, 3.43, 36.2], [-5.19, 12.53, 35.63], [-4.42, 11.24, 35.03], [-5.44, 13.61, 34.47], [-2.05, 13.29, 33.85], [-4.07, 10.53, 33.62], [-1.35, 11.92, 33.35], [-2.57, 10.89, 33.1], [-5.23, 10.97, 32.57], [2.6, 5.59, 32.0], [-6.21, 10.34, 31.47], [-3.34, 13.47, 30.83], [-6.45, 11.46, 30.34], [-3.19, 11.27, 29.54], [-3.1, 12.87, 29.36], [-2.45, 9.91, 29.16], [-1.58, 13.12, 28.84], [-4.3, 13.47, 28.45], [-6.57, 12.17, 27.88], [-5.18, 12.79, 27.23], [-4.25, 11.71, 26.54], [-4.41, 15.43, 47.1], [-4.6, 7.08, 46.72], [-4.87, 8.42, 45.96], [-4.19, 5.5, 46.21], [-3.7, 9.42, 45.77], [-6.16, 8.72, 45.12], [3.66, 7.98, 44.71], [-7.25, 8.18, 44.02], [-2.42, 15.58, 43.4], [-7.48, 9.27, 42.86], [-4.11, 8.94, 42.24], [-2.02, 14.88, 42.0], [-3.41, 7.58, 41.74], [-4.63, 6.54, 41.49], [-3.17, 15.32, 40.95], [0.55, 1.26, 40.39], [-4.16, 14.7, 39.83], [-5.45, 9.06, 39.22], [-4.41, 15.78, 38.66], [-5.14, 6.77, 38.04], [-5.1, 8.36, 37.81], [-4.44, 5.4, 37.54], [-3.6, 8.72, 37.3], [-6.26, 8.8, 36.76], [3.63, 7.78, 36.2], [-7.24, 8.18, 35.63], [-6.48, 6.89, 35.03], [-7.49, 9.26, 34.47], [-4.11, 8.94, 33.85], [-2.02, 14.88, 33.62], [-3.41, 7.58, 33.35], [-4.63, 6.54, 33.1], [-3.17, 15.32, 32.57], [0.54, 1.24, 31.99], [-4.16, 14.71, 31.46], [-5.45, 9.05, 30.81], [-4.43, 15.82, 30.32], [-5.12, 6.88, 29.24], [-5.15, 8.47, 29.33], [-4.42, 5.41, 29.04], [-3.68, 8.91, 28.79], [-6.34, 9.04, 28.37], [3.5, 8.17, 28.0], [-7.83, 9.42, 27.82], [0.37, 1.34, 26.4]], "relaxed_positions_A": [[-6.17, 8.33, 6.66], [-4.11, 14.49, 6.68], [-4.11, 10.06, 7.03], [-2.06, 11.97, 7.01], [-0.0, 10.18, 9.66], [-6.17, 7.68, 9.74], [-2.06, 12.09, 9.75], [-4.12, 13.94, 9.93], [-2.06, 12.04, 12.51], [-4.11, 9.61, 12.68], [-4.11, 13.96, 12.68], [-6.17, 7.18, 12.84], [-4.11, 5.29, 15.5], [-2.06, 11.56, 15.66], [-6.17, 7.21, 15.66], [-4.11, 9.13, 15.83], [-6.17, 7.24, 18.48], [-4.11, 13.5, 18.65], [-4.11, 9.16, 18.65], [-2.06, 11.08, 18.81], [0.05, 9.17, 21.46], [-6.12, 6.81, 21.73], [-2.0, 11.03, 21.5], [-3.99, 12.94, 21.86], [-1.47, 11.07, 25.13], [-4.1, 9.08, 26.0], [0.09, 13.24, 24.49], [-2.08, 14.79, 24.79], [2.06, 8.33, 6.66], [0.0, 5.79, 6.68], [0.0, 1.36, 7.03], [-6.17, 11.97, 7.01], [-4.11, 10.18, 9.66], [2.06, 7.68, 9.74], [-6.17, 12.09, 9.75], [-0.0, 5.24, 9.93], [-6.17, 12.04, 12.51], [0.0, 0.91, 12.68], [0.0, 5.26, 12.68], [2.06, 7.18, 12.84], [-4.11, 13.99, 15.5], [-6.17, 11.56, 15.66], [2.06, 7.21, 15.66], [0.0, 0.43, 15.83], [2.06, 7.24, 18.48], [0.0, 4.81, 18.65], [0.0, 0.46, 18.65], [-6.17, 11.08, 18.81], [-4.01, 9.19, 21.43], [2.13, 6.68, 21.6], [-6.14, 11.11, 21.68], [0.06, 4.34, 22.07], [-5.99, 10.88, 24.3], [4.2, 8.53, 24.63], [-3.86, 12.71, 24.71], [2.24, 5.74, 25.61], [-2.06, 8.33, 6.66], [-4.11, 5.79, 6.68], [0.0, 10.06, 7.03], [-2.06, 3.27, 7.01], [-0.0, 1.49, 9.66], [-2.06, 7.68, 9.74], [-2.06, 3.39, 9.75], [-4.12, 5.24, 9.93], [-2.06, 3.34, 12.51], [0.0, 9.61, 12.68], [-4.11, 5.26, 12.68], [-2.06, 7.18, 12.84], [0.0, 5.29, 15.5], [-2.06, 2.86, 15.66], [-2.06, 7.21, 15.66], [0.0, 9.13, 15.83], [-2.06, 7.24, 18.48], [-4.11, 4.81, 18.65], [0.0, 9.16, 18.65], [-2.06, 2.38, 18.81], [-0.0, 0.46, 21.45], [-2.0, 6.79, 21.72], [-1.96, 2.45, 21.66], [0.0, 13.05, 21.79], [1.9, 11.12, 24.33], [0.37, 8.35, 24.61], [-0.03, 3.73, 25.27], [-2.2, 6.57, 25.14], [-3.8, 5.02, 47.02], [0.13, 5.38, 46.64], [-0.14, 6.72, 45.88], [0.54, 3.8, 46.13], [1.03, 7.72, 45.69], [-1.43, 7.02, 45.04], [-3.96, 6.27, 44.63], [-2.53, 6.47, 43.95], [-1.8, 5.17, 43.32], [-2.75, 7.57, 42.78], [0.62, 7.23, 42.16], [-1.41, 4.48, 41.92], [1.32, 5.87, 41.66], [0.1, 4.84, 41.41], [-2.56, 4.92, 40.87], [-2.95, 8.25, 40.31], [-3.54, 4.3, 39.75], [-0.72, 7.36, 39.14], [-3.8, 5.38, 38.58], [-0.41, 5.06, 37.96], [-0.37, 6.65, 37.73], [0.29, 3.69, 37.47], [1.12, 7.01, 37.22], [-1.53, 7.09, 36.68], [-3.98, 6.07, 36.12], [-2.52, 6.47, 35.56], [-1.75, 5.18, 34.95], [-2.77, 7.55, 34.39], [0.62, 7.23, 33.77], [-1.4, 4.48, 33.54], [1.32, 5.87, 33.27], [0.1, 4.84, 33.02], [-2.56, 4.92, 32.49], [-2.96, 8.22, 31.93], [-3.57, 4.42, 31.31], [-0.79, 7.41, 30.69], [-3.94, 5.6, 30.27], [-0.38, 5.02, 29.69], [-0.39, 6.62, 29.34], [0.36, 3.74, 29.1], [1.13, 7.0, 28.92], [-1.51, 6.87, 28.21], [-3.8, 5.78, 27.64], [-2.2, 5.84, 27.13], [-1.4, 4.47, 27.06], [-1.74, 9.37, 47.02], [2.19, 9.73, 46.64], [-2.2, 2.37, 45.88], [2.6, 8.15, 46.13], [-1.03, 3.37, 45.69], [0.62, 11.37, 45.04], [-1.9, 10.62, 44.63], [-0.47, 10.82, 43.95], [0.25, 9.52, 43.32], [-0.7, 11.92, 42.78], [-1.44, 2.88, 42.16], [0.65, 8.83, 41.92], [-0.74, 1.52, 41.66], [2.15, 9.19, 41.41], [-0.5, 9.27, 40.87], [-0.9, 12.6, 40.31], [-1.49, 8.65, 39.75], [-2.78, 3.01, 39.14], [-1.74, 9.73, 38.58], [1.65, 9.41, 37.96], [1.68, 11.0, 37.73], [2.35, 8.04, 37.47], [-0.93, 2.66, 37.22], [0.53, 11.44, 36.68], [-1.93, 10.42, 36.12], [-0.46, 10.82, 35.56], [0.31, 9.53, 34.95], [-0.71, 11.9, 34.39], [-1.44, 2.89, 33.77], [0.65, 8.83, 33.54], [-0.74, 1.52, 33.27], [2.15, 9.19, 33.02], [-0.5, 9.27, 32.49], [-0.86, 12.57, 31.93], [-1.52, 8.68, 31.36], [-2.77, 3.28, 30.45], [-1.86, 9.84, 30.3], [1.5, 9.51, 29.7], [1.56, 11.03, 29.18], [2.22, 8.14, 29.19], [-0.77, 2.44, 28.82], [0.55, 11.35, 27.97], [-1.98, 10.54, 27.85], [-0.54, 10.38, 27.09], [0.08, 8.97, 26.94], [-6.88, 11.55, 47.02], [-2.96, 11.9, 46.64], [-3.23, 13.24, 45.88], [-2.54, 10.32, 46.13], [-2.06, 14.24, 45.69], [-4.52, 13.54, 45.04], [1.19, 4.1, 44.63], [-5.61, 13.0, 43.95], [-4.89, 11.7, 43.32], [-5.84, 14.09, 42.78], [-2.47, 13.76, 42.16], [-4.49, 11.0, 41.92], [-1.77, 12.39, 41.66], [-2.99, 11.36, 41.41], [-5.65, 11.44, 40.87], [2.19, 6.07, 40.31], [-6.63, 10.82, 39.75], [-3.8, 13.88, 39.14], [-6.88, 11.9, 38.58], [-3.5, 11.58, 37.96], [-3.46, 13.17, 37.73], [-2.79, 10.22, 37.47], [-1.96, 13.54, 37.22], [-4.62, 13.62, 36.68], [1.16, 3.9, 36.12], [-5.6, 13.0, 35.56], [-4.83, 11.71, 34.95], [-5.85, 14.08, 34.39], [-2.47, 13.76, 33.77], [-4.49, 11.0, 33.54], [-1.77, 12.39, 33.27], [-2.99, 11.36, 33.02], [-5.65, 11.44, 32.49], [2.2, 6.04, 31.93], [-6.62, 10.78, 31.38], [-3.69, 14.02, 30.79], [-6.85, 11.85, 30.2], [-3.57, 11.74, 29.65], [-3.45, 13.32, 29.35], [-2.86, 10.38, 29.16], [-1.96, 13.58, 28.76], [-4.69, 13.93, 28.48], [-6.97, 12.65, 27.77], [-5.48, 13.19, 27.25], [-4.5, 12.04, 26.76], [-4.83, 15.89, 47.02], [-5.01, 7.55, 46.64], [-5.28, 8.89, 45.88], [-4.6, 5.97, 46.13], [-4.11, 9.89, 45.69], [-6.58, 9.19, 45.04], [3.24, 8.45, 44.63], [-7.67, 8.65, 43.95], [-2.83, 16.05, 43.32], [-7.9, 9.74, 42.78], [-4.52, 9.41, 42.16], [-2.44, 15.35, 41.92], [-3.82, 8.04, 41.66], [-5.05, 7.01, 41.41], [-3.59, 15.79, 40.87], [0.13, 1.72, 40.31], [-4.57, 15.17, 39.75], [-5.86, 9.53, 39.14], [-4.82, 16.25, 38.58], [-5.55, 7.23, 37.96], [-5.52, 8.83, 37.73], [-4.85, 5.87, 37.47], [-4.02, 9.19, 37.22], [-6.67, 9.27, 36.68], [3.22, 8.25, 36.12], [-7.66, 8.65, 35.56], [-6.89, 7.36, 34.95], [-7.91, 9.73, 34.39], [-4.52, 9.41, 33.77], [-2.43, 15.35, 33.54], [-3.82, 8.04, 33.27], [-5.05, 7.01, 33.02], [-3.59, 15.79, 32.49], [0.13, 1.72, 31.93], [-4.59, 15.22, 31.37], [-5.89, 9.44, 30.81], [-4.91, 16.37, 30.29], [-5.53, 7.33, 29.12], [-5.58, 8.92, 29.3], [-4.81, 5.89, 28.92], [-4.11, 9.39, 28.81], [-6.77, 9.53, 28.37], [3.12, 8.59, 27.91], [-8.24, 9.86, 27.77], [0.02, 1.78, 26.35]], "largest_force_eV_per_A": 0.064}, "notes_on_the_results": {"warnings": ["Alone, the slab of SiO₂ has states deep in its gap, as a face that isn't fully reconstructed does. Its bare levels, the dipole and the work may therefore be far from a real surface's, and so may the line-up where the crystals hardly bond.", "The joined cell has rearranged, moving an atom of K in KSmS₂ by 1.4 Å and an atom of O in SiO₂ by 3.4 Å, and another search could end elsewhere.", "Alone, the slab of SiO₂ has rearranged, moving an atom of Si by 1.8 Å. Its bare levels are that slab's, and the work is measured against it.", "The joined cell is the search's own, and wasn't started again from the lower bare film, so it may not be the lowest. A lower one would have a higher work, and could have another line-up and dipole.", "The comparison with measurements had each search's own bare slabs and joined cell, so it doesn't test a work that is found this way."], "why_null": "Values of valence_offset_eV, conduction_offset_eV, work_of_separation_J_per_m2, interface_dipole_eV and alignment that aren't known to be sound are left out."}, "run_times": ["structure search with the learned potential PET-MAD and D3 (264 atoms): 1,173 s on 16 vCPUs (AMD EPYC).", "r²SCAN+rVV10 potentials and edges of a bulk crystal in our DFT code, 2 runs (4 to 9 atoms): 5 to 8 s each on 16 vCPUs (AMD EPYC).", "HSE06 band edges of a bulk crystal in our DFT code (4 atoms): 26 s on 16 vCPUs (Intel Xeon).", "HSE06 band edges of a bulk crystal in our DFT code (9 atoms): 16 s on 16 vCPUs (AMD EPYC).", "r²SCAN+rVV10 relaxation of a slab in our DFT code, 6 runs (84 to 264 atoms): 146 to 3,623 s each on 16 vCPUs (AMD EPYC, Intel Xeon).", "r²SCAN+rVV10 single point of a slab in our DFT code, 5 runs (84 to 264 atoms): 66 to 720 s each on 16 vCPUs (Intel Xeon).", "r²SCAN+rVV10 relaxation of the film that starts from the table's slab in our DFT code (180 atoms): 211 s on 16 vCPUs (Intel Xeon).", "r²SCAN+rVV10 single point of the film that starts from the table's slab in our DFT code (180 atoms): 103 s on 16 vCPUs (Intel Xeon).", "HSE06 band edges of KSmS₂, at listed points and over the zone, in our DFT code (4 atoms): 10 s on 16 vCPUs (AMD EPYC).", "HSE06 band edges of SiO₂, at listed points and over the zone, in our DFT code (9 atoms): 8 s on 16 vCPUs (AMD EPYC)."]}